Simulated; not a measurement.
{"series": "Ideal strengths of ε-phase TaN", "what_changes": "the load", "about": "These values are gathered from the members' own records, and the series may have further members that aren't given here. A pair of members is compared in the methods that have both. The methods disagree on it if two put it in opposite orders, each by more than any stated margin, and it's otherwise too close to tell if one is within that margin. Signs are counted likewise. A percentage is null where the mean size is within the margin. Agreement between methods doesn't show that they're right.", "quantities": [{"quantity": "the peak stress, in GPa", "methods_and_checks": [{"for": ["tension along [0 0 0 1]", "tension along [1 0 -1 0]", "tension along [2 -1 -1 0]"], "about": "The ideal strength is the first peak of the true stress against the engineering strain, along a path that keeps the cell's periodicity and the symmetry that the load leaves. It is an upper bound for a crystal with no defects, and real ones usually fail far below it. Each functional followed its own path in VASP 6.6.1 (a patched build). On the cases calculated so far, the main method missed its check against published measurements, most of them taken from abstracts or at second hand: the limit in tension should be at least the strength of the best whiskers, nanowires and sheets, and was 2.4 times that at the median of 31 axes. But it was over 10% below in 5, mostly fcc metals along [1 1 0], whose measurements are themselves doubtful. Over all, the order was right in 84% of the pairs whose measurements differ by over 30%."}, {"for": ["shear on (0 1 -1 0) along [0 0 0 1]", "shear on (0 1 -1 0) along [2 -1 -1 0]", "shear on (1 1 -2 0) along [0 0 0 1]"], "about": "The ideal strength is the first peak of the true stress against the engineering strain, along a path that keeps the cell's periodicity and the symmetry that the load leaves. It is an upper bound for a crystal with no defects, and real ones usually fail far below it. Each functional followed its own path in VASP 6.6.1 (a patched build). On the cases calculated so far, the main method missed its check against published measurements, most of them taken from abstracts or at second hand: a crystal's lowest limit in shear differed from the stress at an indenter's first pop-in by 38% (1.9 GPa) at the median of 22 crystals, and was the higher in 12, and the order was right in 83% of the pairs whose measurements differ by over 30%."}], "members": [{"member": "tension along [0 0 0 1]", "note": "In r²SCAN the path becomes unstable at about 17.9% strain and 63.3 GPa, which is 80% of its highest stress, by a soft phonon at q = (0.667, -0.333, 0.5). Beyond that the crystal would leave this path. It may fail there, or turn into a less symmetric form that carries more, which wasn't followed.", "r2SCAN": 79.5, "PBEsol": 78.5, "RPBE": 69.2}, {"member": "tension along [1 0 -1 0]", "r2SCAN": 52.1, "PBEsol": 47.9, "RPBE": 45.7}, {"member": "tension along [2 -1 -1 0]", "r2SCAN": 58.0, "PBEsol": 59.6, "RPBE": 51.2}, {"member": "shear on (0 1 -1 0) along [0 0 0 1]", "note": "In r²SCAN the path becomes unstable at very roughly 17.7% strain and 28.8 GPa, which is 90% of its highest stress, by a long elastic wave that runs along about (0, -1, 0) in x, y and z and moves the atoms along (-0.8, 0, -0.6). The tests place it only between 28.6 and 31.0 GPa. Beyond that the crystal would leave this path. It may fail there, or turn into a less symmetric form that carries more, which wasn't followed.", "r2SCAN": 32.0, "PBEsol": 31.6, "RPBE": 27.7}, {"member": "shear on (0 1 -1 0) along [2 -1 -1 0]", "r2SCAN": 36.2, "PBEsol": 33.2, "RPBE": 31.5}, {"member": "shear on (1 1 -2 0) along [0 0 0 1]", "r2SCAN": 26.4, "PBEsol": 26.7, "RPBE": 22.8}], "agreement": {"margin": 0.2, "all methods": {"on_each_member's_sign": {"agree": 6, "disagree": 0}, "on_each_pair's_order": {"agree": 15, "disagree": 0}}, "PBEsol against r2SCAN": {"on_each_member's_sign": {"agree": 6, "disagree": 0}, "on_each_pair's_order": {"agree": 15, "disagree": 0}, "mean_difference": -1.12, "mean_absolute_difference_as_percent_of_the_mean_size": 3.7, "mean_absolute_difference_in_changes_between_members_as_percent_of_their_mean_size": 11.0}, "RPBE against r2SCAN": {"on_each_member's_sign": {"agree": 6, "disagree": 0}, "on_each_pair's_order": {"agree": 15, "disagree": 0}, "mean_difference": -6.02, "mean_absolute_difference_as_percent_of_the_mean_size": 12.7, "mean_absolute_difference_in_changes_between_members_as_percent_of_their_mean_size": 11.9}}}, {"quantity": "the strain at the peak, in per cent", "methods_and_checks": [{"for": ["tension along [0 0 0 1]", "tension along [1 0 -1 0]", "tension along [2 -1 -1 0]"], "about": "The ideal strength is the first peak of the true stress against the engineering strain, along a path that keeps the cell's periodicity and the symmetry that the load leaves. It is an upper bound for a crystal with no defects, and real ones usually fail far below it. Each functional followed its own path in VASP 6.6.1 (a patched build). On the cases calculated so far, the main method missed its check against published measurements, most of them taken from abstracts or at second hand: the limit in tension should be at least the strength of the best whiskers, nanowires and sheets, and was 2.4 times that at the median of 31 axes. But it was over 10% below in 5, mostly fcc metals along [1 1 0], whose measurements are themselves doubtful. Over all, the order was right in 84% of the pairs whose measurements differ by over 30%."}, {"for": ["shear on (0 1 -1 0) along [0 0 0 1]", "shear on (0 1 -1 0) along [2 -1 -1 0]", "shear on (1 1 -2 0) along [0 0 0 1]"], "about": "The ideal strength is the first peak of the true stress against the engineering strain, along a path that keeps the cell's periodicity and the symmetry that the load leaves. It is an upper bound for a crystal with no defects, and real ones usually fail far below it. Each functional followed its own path in VASP 6.6.1 (a patched build). On the cases calculated so far, the main method missed its check against published measurements, most of them taken from abstracts or at second hand: a crystal's lowest limit in shear differed from the stress at an indenter's first pop-in by 38% (1.9 GPa) at the median of 22 crystals, and was the higher in 12, and the order was right in 83% of the pairs whose measurements differ by over 30%."}], "members": [{"member": "tension along [0 0 0 1]", "note": "In r²SCAN the path becomes unstable at about 17.9% strain and 63.3 GPa, which is 80% of its highest stress, by a soft phonon at q = (0.667, -0.333, 0.5). Beyond that the crystal would leave this path. It may fail there, or turn into a less symmetric form that carries more, which wasn't followed.", "r2SCAN": 32.5, "PBEsol": 32.5, "RPBE": 32.5}, {"member": "tension along [1 0 -1 0]", "r2SCAN": 20.0, "PBEsol": 18.6, "RPBE": 20.0}, {"member": "tension along [2 -1 -1 0]", "r2SCAN": 20.0, "PBEsol": 20.5, "RPBE": 20.0}, {"member": "shear on (0 1 -1 0) along [0 0 0 1]", "note": "In r²SCAN the path becomes unstable at very roughly 17.7% strain and 28.8 GPa, which is 90% of its highest stress, by a long elastic wave that runs along about (0, -1, 0) in x, y and z and moves the atoms along (-0.8, 0, -0.6). The tests place it only between 28.6 and 31.0 GPa. Beyond that the crystal would leave this path. It may fail there, or turn into a less symmetric form that carries more, which wasn't followed.", "r2SCAN": 24.5, "PBEsol": 24.5, "RPBE": 24.5}, {"member": "shear on (0 1 -1 0) along [2 -1 -1 0]", "r2SCAN": 25.6, "PBEsol": 24.5, "RPBE": 25.4}, {"member": "shear on (1 1 -2 0) along [0 0 0 1]", "r2SCAN": 17.5, "PBEsol": 17.5, "RPBE": 17.5}], "agreement": {"margin": 2.0, "all methods": {"on_each_member's_sign": {"agree": 6, "disagree": 0}, "on_each_pair's_order": {"agree": 12, "disagree": 0, "too_close_to_tell": 3}}, "PBEsol against r2SCAN": {"on_each_member's_sign": {"agree": 6, "disagree": 0}, "on_each_pair's_order": {"agree": 12, "disagree": 0, "too_close_to_tell": 3}, "mean_difference": -0.333, "mean_absolute_difference_as_percent_of_the_mean_size": 2.1, "mean_absolute_difference_in_changes_between_members_as_percent_of_their_mean_size": 13.3}, "RPBE against r2SCAN": {"on_each_member's_sign": {"agree": 6, "disagree": 0}, "on_each_pair's_order": {"agree": 13, "disagree": 0, "too_close_to_tell": 2}, "mean_difference": -0.0333, "mean_absolute_difference_as_percent_of_the_mean_size": 0.1, "mean_absolute_difference_in_changes_between_members_as_percent_of_their_mean_size": 1.0}}}]}